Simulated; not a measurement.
{"series": "On the fivefold site of the (01-12) face of a trifluoride of corner-sharing octahedra, a metal atom takes 1 TMEDA", "what_changes": "the compound", "about": "These values are gathered from the members' own records, and the series may have further members that aren't given here. A pair of members is compared in the methods that have both. The methods disagree on it if two put it in opposite orders, each by more than any stated margin, and it's otherwise too close to tell if one is within that margin. Signs are counted likewise. A percentage is null where the mean size is within the margin. Agreement between methods doesn't show that they're right.", "quantities": [{"quantity": "the energy to take up the last ligand, in eV", "methods_and_checks": ["A model of a step in thermal atomic layer etching. Materials and reagents are varied systematically, so this pair needn't be a known or workable etch. Each value is the energy of its equation's right side less the left, so a large positive one is a very unfavourable step. What isn't in square brackets is a gas. Each gas is the one written molecule, though some would condense or form dimers, as those of Al and Ga do strongly. Plane-wave PAW DFT, with no zero-point terms. Learned potentials proposed the structures, r²SCAN+rVV10 converged them, and any other method is a single point on those. RPBE has no dispersion term, so can put a state that dispersion binds, as it does a large adsorbed molecule, far too high. This sort of step hasn't been checked against measurements on surfaces. With two or more ligands on the atom, one search alone can miss a far lower form. "], "members": [{"member": "AlF₃", "note": "[surface] + TMEDA → [Al with 1 TMEDA]. With 1 TMEDA, 1 of the surface's own F has gone to a new site, and that state's energy includes this, on which the methods can differ much. TMEDA is tetramethylethylenediamine.", "r²SCAN+rVV10": -3.02, "HSE06-D3(BJ)": -2.68, "rev-vdW-DF2": -2.5, "RPBE": -0.26, "ωB97M-V": -3.02}, {"member": "GaF₃", "note": "[surface] + TMEDA → [Ga with 1 TMEDA]. With 1 TMEDA, 1 of the surface's own F has gone to a new site, and that state's energy includes this, on which the methods can differ much. TMEDA is tetramethylethylenediamine.", "r²SCAN+rVV10": -3.34, "HSE06-D3(BJ)": -2.89, "rev-vdW-DF2": -2.76, "RPBE": -0.45, "ωB97M-V": -3.3}], "agreement": {"margin": 0.03, "all methods but RPBE": {"on_each_member's_sign": {"agree": 2, "disagree": 0}, "on_each_pair's_order": {"agree": 1, "disagree": 0}}, "all methods": {"on_each_member's_sign": {"agree": 2, "disagree": 0}, "on_each_pair's_order": {"agree": 1, "disagree": 0}}, "HSE06-D3(BJ) against r²SCAN+rVV10": {"on_each_member's_sign": {"agree": 2, "disagree": 0}, "on_each_pair's_order": {"agree": 1, "disagree": 0}, "mean_difference": 0.395, "mean_absolute_difference_as_percent_of_the_mean_size": 12.4, "mean_absolute_difference_in_changes_between_members_as_percent_of_their_mean_size": 34.4}, "rev-vdW-DF2 against r²SCAN+rVV10": {"on_each_member's_sign": {"agree": 2, "disagree": 0}, "on_each_pair's_order": {"agree": 1, "disagree": 0}, "mean_difference": 0.55, "mean_absolute_difference_as_percent_of_the_mean_size": 17.3, "mean_absolute_difference_in_changes_between_members_as_percent_of_their_mean_size": 18.8}, "ωB97M-V against r²SCAN+rVV10": {"on_each_member's_sign": {"agree": 2, "disagree": 0}, "on_each_pair's_order": {"agree": 1, "disagree": 0}, "mean_difference": 0.02, "mean_absolute_difference_as_percent_of_the_mean_size": 0.6, "mean_absolute_difference_in_changes_between_members_as_percent_of_their_mean_size": 12.5}, "RPBE against r²SCAN+rVV10": {"on_each_member's_sign": {"agree": 2, "disagree": 0}, "on_each_pair's_order": {"agree": 1, "disagree": 0}, "mean_difference": 2.82, "mean_absolute_difference_as_percent_of_the_mean_size": 88.8, "mean_absolute_difference_in_changes_between_members_as_percent_of_their_mean_size": 40.6}}}, {"quantity": "the energy for the atom to leave with its ligands, in eV", "methods_and_checks": ["A model of a step in thermal atomic layer etching. Materials and reagents are varied systematically, so this pair needn't be a known or workable etch. Each value is the energy of its equation's right side less the left, so a large positive one is a very unfavourable step. What isn't in square brackets is a gas. Each gas is the one written molecule, though some would condense or form dimers, as those of Al and Ga do strongly. Plane-wave PAW DFT, with no zero-point terms. Learned potentials proposed the structures, r²SCAN+rVV10 converged them, and any other method is a single point on those. RPBE has no dispersion term, so can put a state that dispersion binds, as it does a large adsorbed molecule, far too high. This sort of step hasn't been checked against measurements on surfaces. With two or more ligands on the atom, one search alone can miss a far lower form. "], "members": [{"member": "AlF₃", "note": "[Al with 1 TMEDA] → [vacancy] + AlF₃(TMEDA). With 1 TMEDA, 1 of the surface's own F has gone to a new site, and that state's energy includes this, on which the methods can differ much. In r²SCAN+rVV10 the vacancy can heal by 0.7 eV.", "r²SCAN+rVV10": 6.4, "HSE06-D3(BJ)": 5.79, "rev-vdW-DF2": 5.26, "RPBE": 2.18, "ωB97M-V": 6.24}, {"member": "GaF₃", "note": "[Ga with 1 TMEDA] → [vacancy] + GaF₃(TMEDA). With 1 TMEDA, 1 of the surface's own F has gone to a new site, and that state's energy includes this, on which the methods can differ much. In r²SCAN+rVV10 the vacancy can heal by 1.1 eV.", "r²SCAN+rVV10": 5.73, "HSE06-D3(BJ)": 5.02, "rev-vdW-DF2": 4.47, "RPBE": 1.45, "ωB97M-V": 5.58}], "agreement": {"margin": 0.03, "all methods but RPBE": {"on_each_member's_sign": {"agree": 2, "disagree": 0}, "on_each_pair's_order": {"agree": 1, "disagree": 0}}, "all methods": {"on_each_member's_sign": {"agree": 2, "disagree": 0}, "on_each_pair's_order": {"agree": 1, "disagree": 0}}, "HSE06-D3(BJ) against r²SCAN+rVV10": {"on_each_member's_sign": {"agree": 2, "disagree": 0}, "on_each_pair's_order": {"agree": 1, "disagree": 0}, "mean_difference": -0.66, "mean_absolute_difference_as_percent_of_the_mean_size": 10.9, "mean_absolute_difference_in_changes_between_members_as_percent_of_their_mean_size": 14.9}, "rev-vdW-DF2 against r²SCAN+rVV10": {"on_each_member's_sign": {"agree": 2, "disagree": 0}, "on_each_pair's_order": {"agree": 1, "disagree": 0}, "mean_difference": -1.2, "mean_absolute_difference_as_percent_of_the_mean_size": 19.8, "mean_absolute_difference_in_changes_between_members_as_percent_of_their_mean_size": 17.9}, "ωB97M-V against r²SCAN+rVV10": {"on_each_member's_sign": {"agree": 2, "disagree": 0}, "on_each_pair's_order": {"agree": 1, "disagree": 0}, "mean_difference": -0.155, "mean_absolute_difference_as_percent_of_the_mean_size": 2.6, "mean_absolute_difference_in_changes_between_members_as_percent_of_their_mean_size": 1.5}, "RPBE against r²SCAN+rVV10": {"on_each_member's_sign": {"agree": 2, "disagree": 0}, "on_each_pair's_order": {"agree": 1, "disagree": 0}, "mean_difference": -4.25, "mean_absolute_difference_as_percent_of_the_mean_size": 70.1, "mean_absolute_difference_in_changes_between_members_as_percent_of_their_mean_size": 9.0}}}, {"quantity": "the energy of the whole removal from this site, in eV", "methods_and_checks": ["A model of a step in thermal atomic layer etching. Materials and reagents are varied systematically, so this pair needn't be a known or workable etch. Each value is the energy of its equation's right side less the left, so a large positive one is a very unfavourable step. What isn't in square brackets is a gas. Each gas is the one written molecule, though some would condense or form dimers, as those of Al and Ga do strongly. Plane-wave PAW DFT, with no zero-point terms. Learned potentials proposed the structures, r²SCAN+rVV10 converged them, and any other method is a single point on those. RPBE has no dispersion term, so can put a state that dispersion binds, as it does a large adsorbed molecule, far too high. This sort of step hasn't been checked against measurements on surfaces. With two or more ligands on the atom, one search alone can miss a far lower form. "], "members": [{"member": "AlF₃", "note": "[surface] + TMEDA → [vacancy] + AlF₃(TMEDA). In r²SCAN+rVV10 the vacancy can heal by 0.7 eV.", "r²SCAN+rVV10": 3.39, "HSE06-D3(BJ)": 3.12, "rev-vdW-DF2": 2.77, "RPBE": 1.91, "ωB97M-V": 3.22}, {"member": "GaF₃", "note": "[surface] + TMEDA → [vacancy] + GaF₃(TMEDA). In r²SCAN+rVV10 the vacancy can heal by 1.1 eV.", "r²SCAN+rVV10": 2.39, "HSE06-D3(BJ)": 2.13, "rev-vdW-DF2": 1.71, "RPBE": 1.0, "ωB97M-V": 2.28}], "agreement": {"margin": 0.03, "all methods but RPBE": {"on_each_member's_sign": {"agree": 2, "disagree": 0}, "on_each_pair's_order": {"agree": 1, "disagree": 0}}, "all methods": {"on_each_member's_sign": {"agree": 2, "disagree": 0}, "on_each_pair's_order": {"agree": 1, "disagree": 0}}, "HSE06-D3(BJ) against r²SCAN+rVV10": {"on_each_member's_sign": {"agree": 2, "disagree": 0}, "on_each_pair's_order": {"agree": 1, "disagree": 0}, "mean_difference": -0.265, "mean_absolute_difference_as_percent_of_the_mean_size": 9.2, "mean_absolute_difference_in_changes_between_members_as_percent_of_their_mean_size": 1.0}, "rev-vdW-DF2 against r²SCAN+rVV10": {"on_each_member's_sign": {"agree": 2, "disagree": 0}, "on_each_pair's_order": {"agree": 1, "disagree": 0}, "mean_difference": -0.65, "mean_absolute_difference_as_percent_of_the_mean_size": 22.5, "mean_absolute_difference_in_changes_between_members_as_percent_of_their_mean_size": 6.0}, "ωB97M-V against r²SCAN+rVV10": {"on_each_member's_sign": {"agree": 2, "disagree": 0}, "on_each_pair's_order": {"agree": 1, "disagree": 0}, "mean_difference": -0.14, "mean_absolute_difference_as_percent_of_the_mean_size": 4.8, "mean_absolute_difference_in_changes_between_members_as_percent_of_their_mean_size": 6.0}, "RPBE against r²SCAN+rVV10": {"on_each_member's_sign": {"agree": 2, "disagree": 0}, "on_each_pair's_order": {"agree": 1, "disagree": 0}, "mean_difference": -1.44, "mean_absolute_difference_as_percent_of_the_mean_size": 49.7, "mean_absolute_difference_in_changes_between_members_as_percent_of_their_mean_size": 9.0}}}, {"quantity": "the energy of the whole removal from the bulk crystal, in eV", "methods_and_checks": ["A model of a step in thermal atomic layer etching. Materials and reagents are varied systematically, so this pair needn't be a known or workable etch. Each value is the energy of its equation's right side less the left, so a large positive one is a very unfavourable step. What isn't in square brackets is a gas. Each gas is the one written molecule, though some would condense or form dimers, as those of Al and Ga do strongly. Plane-wave PAW DFT, with no zero-point terms. Learned potentials proposed the structures, r²SCAN+rVV10 converged them, and any other method is a single point on those. RPBE has no dispersion term, so can put a state that dispersion binds, as it does a large adsorbed molecule, far too high. This sort of step hasn't been checked against measurements on surfaces. With two or more ligands on the atom, one search alone can miss a far lower form. "], "members": [{"member": "AlF₃", "note": "[Al's share of the crystal] + TMEDA → AlF₃(TMEDA).", "r²SCAN+rVV10": 1.12, "HSE06-D3(BJ)": 1.02, "rev-vdW-DF2": 0.84, "RPBE": 0.49, "ωB97M-V": 1.01}, {"member": "GaF₃", "note": "[Ga's share of the crystal] + TMEDA → GaF₃(TMEDA).", "r²SCAN+rVV10": 0.56, "HSE06-D3(BJ)": 0.43, "rev-vdW-DF2": 0.19, "RPBE": -0.15, "ωB97M-V": 0.49}], "agreement": {"margin": 0.03, "all methods but RPBE": {"on_each_member's_sign": {"agree": 2, "disagree": 0}, "on_each_pair's_order": {"agree": 1, "disagree": 0}}, "all methods": {"on_each_member's_sign": {"agree": 1, "disagree": 1}, "on_each_pair's_order": {"agree": 1, "disagree": 0}}, "HSE06-D3(BJ) against r²SCAN+rVV10": {"on_each_member's_sign": {"agree": 2, "disagree": 0}, "on_each_pair's_order": {"agree": 1, "disagree": 0}, "mean_difference": -0.115, "mean_absolute_difference_as_percent_of_the_mean_size": 13.7, "mean_absolute_difference_in_changes_between_members_as_percent_of_their_mean_size": 5.4}, "rev-vdW-DF2 against r²SCAN+rVV10": {"on_each_member's_sign": {"agree": 2, "disagree": 0}, "on_each_pair's_order": {"agree": 1, "disagree": 0}, "mean_difference": -0.325, "mean_absolute_difference_as_percent_of_the_mean_size": 38.7, "mean_absolute_difference_in_changes_between_members_as_percent_of_their_mean_size": 16.1}, "ωB97M-V against r²SCAN+rVV10": {"on_each_member's_sign": {"agree": 2, "disagree": 0}, "on_each_pair's_order": {"agree": 1, "disagree": 0}, "mean_difference": -0.09, "mean_absolute_difference_as_percent_of_the_mean_size": 10.7, "mean_absolute_difference_in_changes_between_members_as_percent_of_their_mean_size": 7.1}, "RPBE against r²SCAN+rVV10": {"on_each_member's_sign": {"agree": 1, "disagree": 1}, "on_each_pair's_order": {"agree": 1, "disagree": 0}, "mean_difference": -0.67, "mean_absolute_difference_as_percent_of_the_mean_size": 79.8, "mean_absolute_difference_in_changes_between_members_as_percent_of_their_mean_size": 14.3}}}]}